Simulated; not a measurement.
{"formula": "Y3Rh7Pt2", "space_group": "R-3m", "property": "orbital make-up of the electronic states", "method": {"name": "r²SCAN, with Löwdin's projections of the states", "program": "our DFT code", "known_error": "In our tests on 61 crystals, our DFT code and VASP agreed within 0.05 eV on a centre and 1 point on a share nine times in ten, but another choice of orbitals often changes a share by 10 to 60% of itself, and typically moves a centre by 0.1 eV, or by 0.3 for an early metal's d and 0.7 for a metal's p."}, "notes": ["Our DFT code projects the states on free atoms' orbitals, made orthogonal by Löwdin's method, and our own script averages over energy, so counts and shares are approximate.", "A shell's centre is the mean energy of the middle 80% of its filled states, over all its element's atoms, and its marks are the means around their 10% and 90% points. Its count includes its share of the bonds, so a formally empty shell has one too.", "Energies are from the Fermi level, and states are counted down to −12 eV, or −17 for Y 4d. A shell may have gaps between its marks, so its centre is a mean and needn't be a level. Weight in a distant band can pull a mark far out, and the centre too.", "Densities of states are of both spins, and are converged to about 5%, except beside narrow peaks and in dips. Those at the Fermi level are averaged over about 0.1 eV, so beside a steep edge they take in its tail.", "The rest of the states lies in shells that aren't named, such as most elements' outer s, or in no orbital, as between the atoms. Most metals' empty p shells aren't projected on, so their neighbours' counts and shares take in part of that weight.", "The d shell of Y is wide enough to take in part of the neighbours' states, so its weight in the filled states and at the Fermi level can be too high.", "These states are calculated without spin–orbit coupling, which would split Pt 5d."], "structure": {"cell": {"a": 5.241, "c": 26.245}, "sites": [["Y", "3a", 0, 0, 0], ["Y", "6c", 0, 0, 0.1391], ["Rh", "3b", 0, 0, 0.5], ["Rh", "18h", 0.1658, 0.8342, 0.2495], ["Pt", "6c", 0, 0, 0.3332]], "relaxed_in": "r²SCAN", "starting_structure": "a guess, made by putting other elements into a known structure and scaling its cell"}, "values": {"filled_shells": {"Y 4d": {"electrons_per_atom": 1.9, "centre_eV": -2.5, "lower_mark_eV": -4.8, "upper_mark_eV": -0.7}, "Rh 4d": {"electrons_per_atom": 8.3, "centre_eV": -2.54, "lower_mark_eV": -4.7, "upper_mark_eV": -0.6}, "Pt 5d": {"electrons_per_atom": 8.9, "centre_eV": -3.4, "lower_mark_eV": -5.2, "upper_mark_eV": -1.0}}, "states_at_the_fermi_level_per_eV_per_atom": 0.66, "mean_states_per_eV_per_atom_in_ranges_from_the_fermi_level": {"−1.5 to 0 eV": 1.32, "−0.3 to 0 eV": 0.93, "0 to 0.3 eV": 0.51, "0 to 1.5 eV": 0.6}, "shares_at_the_fermi_level_percent": {"Rh 4d": 69, "Pt 5d": 11, "Y 4d": 10, "the rest": 10}, "states_at_the_fermi_level_per_eV_per_atom_of_its_element": {"Y 4d": 0.27, "Rh 4d": 0.79, "Pt 5d": 0.44}}, "ground_state": {"method": "r²SCAN", "program": "our DFT code", "energy_above_hull_meV_per_atom": 18, "magnetic_order": "none"}, "notes_on_the_results": {"notes": ["Within 1.5 eV of the Fermi level the density of states, per eV and atom and averaged over about 0.1 eV, is highest (1.71) at −1.25 eV. Within 1.5 eV of the Fermi level it is lowest (0.35) at +1.30 eV."]}, "run_times": {"this_property": ["Our DFT code, r²SCAN single point with density of states (12 atoms, 8×8×8 k-mesh, 15×15×15 k-mesh for the density of states): 26 s on 16 vCPUs (AMD EPYC)."]}}